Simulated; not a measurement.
{"series": "Adsorption of NHx on W(110), with half a layer of O in threefold hollows (2×1)", "what_changes": "the number of H", "about": "These values are gathered from the members' own records, and the series may have further members that aren't given here. A pair of members is compared in the methods that have both. The methods disagree on it if two put it in opposite orders, each by more than any stated margin, and it's otherwise too close to tell if one is within that margin. Signs are counted likewise. A percentage is null where the mean size is within the margin. Agreement between methods doesn't show that they're right.", "quantities": [{"quantity": "adsorption energy, in eV", "methods_and_checks": ["Plane-wave PAW DFT, with one adsorbate in a periodic slab's cell. A learned potential proposed the poses, r²SCAN+rVV10 relaxed the best, and the other functionals took its lowest structure, which they relaxed again on metals and left as it was elsewhere, so another form may be lower in them. Each value is for the lowest structure found in which the adsorbate stays whole, counted from the clean slab and the free adsorbate, and is negative for binding. A member that reacted in every start, or in effect in its lowest structure, is missing. Reactions weren't searched for and no barrier was calculated, so a member with no remark on a lower product may be only metastable too. Members can also differ in their cell, as each one's coverage shows, and unlike surfaces in their slab's thickness and in how fully they're ended."], "members": [{"member": "N", "note": "0.9 per nm²; N bonded to the surface's W at 1.95 Å, with 2 W–O bonds of the slab opened; its class is unchecked against measurements", "r²SCAN+rVV10": -6.21, "rev-vdW-DF2": -6.43, "vdW-DF2": -5.91, "RPBE": -5.96}, {"member": "NH2", "note": "0.9 per nm²; N bonded to the surface's W at 2.12 Å; its class is unchecked against measurements", "r²SCAN+rVV10": -3.69, "rev-vdW-DF2": -3.73, "vdW-DF2": -3.12, "RPBE": -3.07}, {"member": "NH3", "note": "0.9 per nm²; N bonded to the surface's W at 2.29 Å; its class is unchecked against measurements", "r²SCAN+rVV10": -1.2, "rev-vdW-DF2": -1.1, "vdW-DF2": -0.87, "RPBE": -0.57}], "agreement": {"margin": 0.05, "all methods": {"on_each_member's_sign": {"agree": 3, "disagree": 0}, "on_each_pair's_order": {"agree": 3, "disagree": 0}}, "rev-vdW-DF2 against r²SCAN+rVV10": {"on_each_member's_sign": {"agree": 3, "disagree": 0}, "on_each_pair's_order": {"agree": 3, "disagree": 0}, "mean_difference": -0.0533, "mean_absolute_difference_as_percent_of_the_mean_size": 3.2, "mean_absolute_difference_in_changes_between_members_as_percent_of_their_mean_size": 6.4}, "vdW-DF2 against r²SCAN+rVV10": {"on_each_member's_sign": {"agree": 3, "disagree": 0}, "on_each_pair's_order": {"agree": 3, "disagree": 0}, "mean_difference": 0.4, "mean_absolute_difference_as_percent_of_the_mean_size": 10.8, "mean_absolute_difference_in_changes_between_members_as_percent_of_their_mean_size": 5.4}, "RPBE against r²SCAN+rVV10": {"on_each_member's_sign": {"agree": 3, "disagree": 0}, "on_each_pair's_order": {"agree": 3, "disagree": 0}, "mean_difference": 0.5, "mean_absolute_difference_as_percent_of_the_mean_size": 13.5, "mean_absolute_difference_in_changes_between_members_as_percent_of_their_mean_size": 7.6}}}]}